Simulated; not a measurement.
{"subject": "Diffusion of Cu in place of Al, with one Al vacancy, along the Σ3 (112)[1-10] symmetric tilt boundary of RhAl (CsCl type)", "series": ["Vacancies, alone or with a guest, diffusing along the Σ3 (112)[1-10] symmetric tilt boundary of RhAl (CsCl type), in which the moving element changes", "Diffusion of Cu in place of Al, with one Al vacancy, along grain boundaries of RhAl (CsCl type), in which the boundary changes"], "method": "Plane-wave PAW r²SCAN, at a cutoff of 450 eV, with no spin–orbit coupling, zero-point energy, tunnelling or entropy. The periodic cell has 192 sites and one defect, 9.9 Å from its images. Its size is fixed, as are the atoms at its second boundary, 14.8 Å away. The perfect crystal's cell has 128 sites, and meshes that are about as dense. The perfect crystal's lowest form was also relaxed in r²SCAN in a cell of 432 sites. That changes its lowest energy by -0.16 eV in r²SCAN, and the segregation energies count from there. PBEsol and RPBE take r²SCAN's change. The perfect crystal's barriers are still the smaller cell's. A learned potential proposed the defect's forms and the hops between them, some of several atoms at once, within about 4.5 Å of the boundary. An optimiser of ours then relaxed on r²SCAN's forces the forms that might be lowest, and the forms and saddles of the lowest routes, aiming at 0.03 eV/Å, on 4 k-points and with a Gaussian smearing of 0.25 eV. Those runs had no spin. It passed by those of the host's hops that the potential, corrected by the case's DFT results, put about 0.3 eV or more under their route's top. Hops in which atoms pass from site to site in a ring round the cell, or that take an antisite about half its width from the rest of the defect, were left out. Each relaxed hop was traced from end to end, in steps that move no atom by more than about 1 Å, so a short one may have no points but its ends and its top. No frequencies were calculated. Each energy is a single point on 22 k-points, with a search for lower electronic states, extrapolated from a smearing of 0.15 eV. There the program solves a few k-points and interpolates to the rest, and the search's trials take a coarser mesh. The other methods are such single points on r²SCAN's deciding structures, on 22 k-points, scaled to their own volume of RhAl: PBEsol (360 eV, lengths × 0.9977) and RPBE (360 eV, lengths × 1.0142). Lengths, charges and moments are r²SCAN's. A route is a chain of hops that carries Cu on without end, at least partly along the named direction, and its migration barrier is its highest point over that defect's lowest form. A guest and its vacancy or extra atom travel together, within about half the cell's width, so routes on which they part are left out. Of the host's atoms only Al was sent from site to site, so forms and routes with antisites weren't sought, though any that turned up count. They could raise or lower the barrier. Each migration barrier counts from the lowest state in its own cell, so where the boundary binds the mover it can have a higher one than the crystal and still carry more.", "known_errors": "In random cases without a gap, a second search, twice as hard and on another potential, changed the easiest direction's value by 0.03 eV on average (2% of the mean value), and by over 0.1 eV in 4 of 32, and the other direction's by 0.02 eV on average (1% of the mean value), and by over 0.1 eV in 3 of 32. In tests, mostly of metals' grain boundaries, a new search in a cell of about twice the area changed the easiest direction's value by 0.15 eV on average (8% of the mean value), and by over 0.1 eV in 7 of 12, and the other direction's by 0.13 eV on average (6% of the mean value), and by over 0.1 eV in 3 of 11. One ordered boundary or interface at 0 K isn't a real one, which is more disordered and has many routes. ", "lab_check": "Too few measurements could be compared to pass or fail our migration barriers in conducting compounds. The mean error of r²SCAN was 1.56 eV for 3 loosely measured activation energies of guests in films of TiN (205% of their size, with all of ours too high). Such measurements disagree widely, and a film may have open gaps between its grains.", "clean_boundary": {"method": "r²SCAN", "crystal": "CsCl type", "sigma": 3, "disorientation_deg": 60.0, "energy_J_m2": 0.646, "excess_volume_A": 0.18, "work_of_separation_J_m2": 3.93, "roomiest_hole_radius_A": 1.9, "roomiest_hole_radius_in_the_bulk_A": 1.67, "repeat_in_coincidence_cells": 1, "found_by": "A search of 1,212 trials on interatomic potentials, ranked by the learned PET-MAD, varied the grains' slide, the boundary's number of atoms and its repeat, at the crystal's composition. r²SCAN relaxed the lowest candidates, and this is the lowest of those that ended soundly, or the simplest that ties with it."}, "in_the_perfect_crystal": [{"defect": "Cu in place of Al, with one Al vacancy", "searched": {"PET-MAD": {"starts": 20, "forms": 5, "paths": 5}, "r²SCAN": {"forms": 5, "paths": 2}}, "forms": [{"form": "A", "Cu": {"neighbours_A": {"Rh": [2.61, 2.61, 2.61, 2.61, 2.61, 2.61, 2.61, 2.61], "Al": [2.93, 2.93, 2.93, 2.94, 2.95, 2.95]}, "next_atom_beyond_those_A": 4.2, "Voronoi_volume_A3": 13.4, "from_the_nearest_Al_site_A": 0.0, "Bader_charge_e": 0.14}, "emptiest_Al_site_before_it_was_emptied": {"neighbours_A": {"Rh": [2.58, 2.58, 2.58, 2.58, 2.58, 2.58, 2.58, 2.58], "Al": [2.98, 2.98, 2.98, 2.98, 2.98, 2.98]}, "next_atom_beyond_those_A": 4.21, "Voronoi_volume_A3": 13.2}, "nearest_atom_to_that_site_now_A": 2.58, "Cu_to_that_A": 6.66, "over_the_lowest_form_eV": {"r²SCAN": 0.0}}, {"form": "B", "Cu": {"neighbours_A": {"Rh": [2.6, 2.6, 2.61, 2.61, 2.61, 2.61, 2.61, 2.61], "Al": [2.91, 2.91, 2.93, 2.93, 2.95, 2.95]}, "next_atom_beyond_those_A": 4.19, "Voronoi_volume_A3": 13.4, "from_the_nearest_Al_site_A": 0.01, "Bader_charge_e": 0.14}, "emptiest_Al_site_before_it_was_emptied": {"neighbours_A": {"Rh": [2.58, 2.58, 2.58, 2.58, 2.58, 2.58, 2.58, 2.58], "Al": [2.98, 2.98, 2.98, 2.98, 2.98, 2.98]}, "next_atom_beyond_those_A": 4.21, "Voronoi_volume_A3": 13.2}, "nearest_atom_to_that_site_now_A": 2.57, "Cu_to_that_A": 4.2, "over_the_lowest_form_eV": {"r²SCAN": 0.06}}, {"form": "C", "Cu": {"neighbours_A": {"Rh": [2.59, 2.61, 2.61, 2.61, 2.61, 2.61, 2.61, 2.62], "Al": [2.92, 2.92, 2.93, 2.95, 2.95, 2.95]}, "next_atom_beyond_those_A": 4.19, "Voronoi_volume_A3": 13.4, "from_the_nearest_Al_site_A": 0.02, "Bader_charge_e": 0.14}, "emptiest_Al_site_before_it_was_emptied": {"neighbours_A": {"Rh": [2.58, 2.58, 2.58, 2.58, 2.58, 2.58, 2.58, 2.58], "Al": [2.98, 2.98, 2.98, 2.98, 2.98, 2.98]}, "next_atom_beyond_those_A": 4.21, "Voronoi_volume_A3": 13.2}, "nearest_atom_to_that_site_now_A": 2.55, "Cu_to_that_A": 5.14, "over_the_lowest_form_eV": {"r²SCAN": 0.08}}, {"form": "D", "Cu": {"neighbours_A": {"Rh": [2.58, 2.59, 2.59, 2.59, 2.62, 2.62, 2.62, 2.62], "Al": [2.92, 2.92, 2.92, 2.92, 2.97]}, "next_atom_beyond_those_A": 4.15, "Voronoi_volume_A3": 13.6, "from_the_nearest_Al_site_A": 0.03, "Bader_charge_e": 0.12}, "emptiest_Al_site_before_it_was_emptied": {"neighbours_A": {"Rh": [2.58, 2.58, 2.58, 2.58, 2.58, 2.58, 2.58, 2.58], "Al": [2.98, 2.98, 2.98, 2.98, 2.98, 2.98]}, "next_atom_beyond_those_A": 4.21, "Voronoi_volume_A3": 13.2}, "nearest_atom_to_that_site_now_A": 2.59, "Cu_to_that_A": 2.95, "over_the_lowest_form_eV": {"r²SCAN": 0.24}}], "main_hops": [{"hop": 1, "between_forms": ["D", "D"], "atoms_that_move_A": [["Cu", 2.93]], "Cu_at_the_top": {"neighbours_A": {"Rh": [2.33, 2.33, 2.33, 2.33]}, "next_atom_beyond_those_A": 3.27, "Voronoi_volume_A3": 17.3, "Bader_charge_e": 0.17}, "top_over_its_two_ends_eV": {"r²SCAN": [2.25, 2.25]}, "top_over_the_lowest_form_eV": {"r²SCAN": 2.49}}], "lowest_route_in_any_direction": {"hops_in_a_repeat": 5, "repeat_A": 2.98, "highest_hop": 1, "migration_barrier_eV": {"r²SCAN": 2.49, "PBEsol": 2.51, "RPBE": 2.24}}}], "at_the_boundary": [{"defect": "Cu in place of Al, with one Al vacancy", "searched": {"PET-MAD": {"starts": 76, "forms": 60, "paths": 133}, "r²SCAN": {"forms": 24, "paths": 8, "further_tops_looked_at": 6}}, "forms": [{"form": "A", "Cu": {"height_A": 1.2, "neighbours_A": {"Al": [2.45, 2.93, 2.93, 2.94, 2.94, 3.02], "Rh": [2.61, 2.64, 2.64, 2.64, 2.66, 2.67, 2.7]}, "next_atom_beyond_those_A": 3.6, "Voronoi_volume_A3": 13.8, "from_the_nearest_Al_site_A": 0.14, "Bader_charge_e": -0.07}, "emptiest_Al_site_before_it_was_emptied": {"height_A": 1.34, "neighbours_A": {"Rh": [2.56, 2.56, 2.56, 2.57, 2.6, 2.64, 2.64], "Al": [2.68, 2.93, 2.93, 2.96, 3.03, 3.03]}, "next_atom_beyond_those_A": 3.73, "Voronoi_volume_A3": 13.7}, "nearest_atom_to_that_site_now_A": 2.34, "Cu_to_that_A": 5.73, "over_the_lowest_form_eV": {"r²SCAN": 0.0}}, {"form": "B", "Cu": {"height_A": 1.22, "neighbours_A": {"Al": [2.45, 2.89, 2.92, 2.95, 2.96, 2.97], "Rh": [2.6, 2.62, 2.62, 2.63, 2.63, 2.66, 2.7]}, "next_atom_beyond_those_A": 3.61, "Voronoi_volume_A3": 13.7, "from_the_nearest_Al_site_A": 0.13, "Bader_charge_e": -0.06}, "emptiest_Al_site_before_it_was_emptied": {"height_A": 1.34, "neighbours_A": {"Rh": [2.56, 2.56, 2.56, 2.57, 2.6, 2.64, 2.64], "Al": [2.68, 2.93, 2.93, 2.96, 3.03, 3.03]}, "next_atom_beyond_those_A": 3.73, "Voronoi_volume_A3": 13.7}, "nearest_atom_to_that_site_now_A": 2.33, "Cu_to_that_A": 4.23, "over_the_lowest_form_eV": {"r²SCAN": 0.1}}, {"form": "C", "Cu": {"height_A": 0.02, "neighbours_A": {"Rh": [2.62, 2.64, 2.66, 2.67, 2.69, 2.69, 2.7, 2.7], "Al": [2.75, 2.91, 2.95, 3.01, 3.04]}, "next_atom_beyond_those_A": 4.09, "Voronoi_volume_A3": 14.4, "from_the_nearest_Al_site_A": 0.07, "Bader_charge_e": 0.08}, "emptiest_Al_site_before_it_was_emptied": {"height_A": 1.34, "neighbours_A": {"Rh": [2.56, 2.56, 2.56, 2.57, 2.6, 2.64, 2.64], "Al": [2.68, 2.93, 2.93, 2.96, 3.03, 3.03]}, "next_atom_beyond_those_A": 3.73, "Voronoi_volume_A3": 13.7}, "nearest_atom_to_that_site_now_A": 2.21, "Cu_to_that_A": 3.0, "over_the_lowest_form_eV": {"r²SCAN": 0.67}}, {"form": "D", "Cu": {"height_A": 1.22, "neighbours_A": {"Al": [2.43, 2.92, 2.95, 2.99, 2.99], "Rh": [2.61, 2.61, 2.61, 2.65, 2.66, 2.67, 2.69]}, "next_atom_beyond_those_A": 3.62, "Voronoi_volume_A3": 14.3, "from_the_nearest_Al_site_A": 0.13, "Bader_charge_e": -0.09}, "emptiest_Al_site_before_it_was_emptied": {"height_A": 0.0, "neighbours_A": {"Rh": [2.57, 2.59, 2.65, 2.65, 2.66, 2.66, 2.66, 2.66], "Al": [3.03, 3.03, 3.03, 3.03, 3.03, 3.03]}, "next_atom_beyond_those_A": 4.21, "Voronoi_volume_A3": 14.2}, "nearest_atom_to_that_site_now_A": 2.6, "Cu_to_that_A": 2.94, "over_the_lowest_form_eV": {"r²SCAN": 0.76}}, {"form": "E", "Cu": {"height_A": 0.01, "neighbours_A": {"Rh": [2.6, 2.65, 2.65, 2.68, 2.69, 2.69, 2.71, 2.71], "Al": [2.93, 2.93, 2.96, 2.96, 3.02, 3.04]}, "next_atom_beyond_those_A": 4.14, "Voronoi_volume_A3": 14.3, "from_the_nearest_Al_site_A": 0.06, "Bader_charge_e": 0.13}, "emptiest_Al_site_before_it_was_emptied": {"height_A": 2.48, "neighbours_A": {"Rh": [2.53, 2.53, 2.57, 2.59, 2.62, 2.62, 2.62, 2.62], "Al": [2.93, 2.93, 2.99, 2.99, 3.01, 3.03]}, "next_atom_beyond_those_A": 4.21, "Voronoi_volume_A3": 13.3}, "nearest_atom_to_that_site_now_A": 2.52, "Cu_to_that_A": 4.16, "over_the_lowest_form_eV": {"r²SCAN": 0.96}}, {"form": "F", "Cu": {"height_A": 0.02, "neighbours_A": {"Rh": [2.61, 2.65, 2.65, 2.66, 2.66, 2.68, 2.69, 2.7], "Al": [2.94, 2.94, 2.95, 2.95, 3.06]}, "next_atom_beyond_those_A": 4.15, "Voronoi_volume_A3": 14.5, "from_the_nearest_Al_site_A": 0.07, "Bader_charge_e": 0.11}, "emptiest_Al_site_before_it_was_emptied": {"height_A": 2.48, "neighbours_A": {"Rh": [2.53, 2.53, 2.57, 2.59, 2.62, 2.62, 2.62, 2.62], "Al": [2.93, 2.93, 2.99, 2.99, 3.01, 3.03]}, "next_atom_beyond_those_A": 4.21, "Voronoi_volume_A3": 13.3}, "nearest_atom_to_that_site_now_A": 2.52, "Cu_to_that_A": 3.06, "over_the_lowest_form_eV": {"r²SCAN": 1.08}}, {"form": "G", "Cu": {"height_A": 2.43, "neighbours_A": {"Rh": [2.56, 2.56, 2.61, 2.61, 2.61, 2.65, 2.65, 2.67], "Al": [2.86, 2.86, 2.97, 2.97, 3.01]}, "next_atom_beyond_those_A": 4.17, "Voronoi_volume_A3": 13.8, "from_the_nearest_Al_site_A": 0.05, "Bader_charge_e": 0.12}, "emptiest_Al_site_before_it_was_emptied": {"height_A": 0.0, "neighbours_A": {"Rh": [2.57, 2.59, 2.65, 2.65, 2.66, 2.66, 2.66, 2.66], "Al": [3.03, 3.03, 3.03, 3.03, 3.03, 3.03]}, "next_atom_beyond_those_A": 4.21, "Voronoi_volume_A3": 14.2}, "nearest_atom_to_that_site_now_A": 2.61, "Cu_to_that_A": 3.0, "over_the_lowest_form_eV": {"r²SCAN": 1.1}}], "main_hops": [{"hop": 1, "between_forms": ["C", "D"], "atoms_that_move_A": [["Cu", 2.9]], "Cu_at_the_top": {"height_A": 0.52, "neighbours_A": {"Al": [2.29], "Rh": [2.38, 2.44, 2.46, 2.62]}, "next_atom_beyond_those_A": 3.07, "Voronoi_volume_A3": 17.4, "Bader_charge_e": -0.14}, "top_over_its_two_ends_eV": {"r²SCAN": [1.36, 1.27]}, "top_over_the_lowest_form_eV": {"r²SCAN": 2.03}}, {"hop": 2, "between_forms": ["C", "E"], "atoms_that_move_A": [["Al", 2.78]], "Al_at_the_top": {"height_A": 1.77, "neighbours_A": {"Rh": [2.31, 2.32, 2.32, 2.37]}, "next_atom_beyond_those_A": 3.12, "Voronoi_volume_A3": 17.1, "Bader_charge_e": 1.98}, "top_over_its_two_ends_eV": {"r²SCAN": [1.68, 1.39]}, "top_over_the_lowest_form_eV": {"r²SCAN": 2.35}}, {"hop": 3, "between_forms": ["one that isn't listed", "one that isn't listed"], "atoms_that_move_A": [["Al", 2.91]], "Al_at_the_top": {"height_A": 1.24, "neighbours_A": {"Rh": [2.3, 2.31, 2.33, 2.36]}, "next_atom_beyond_those_A": 3.11, "Voronoi_volume_A3": 17.6, "Bader_charge_e": 2.0}, "top_over_the_lowest_form_eV": {"r²SCAN": 2.92}}, {"hop": 4, "between_forms": ["F", "G"], "atoms_that_move_A": [["Cu", 3.02]], "Cu_at_the_top": {"height_A": 1.18, "neighbours_A": {"Rh": [2.31, 2.35, 2.36, 2.44]}, "next_atom_beyond_those_A": 3.1, "Voronoi_volume_A3": 18.0, "Bader_charge_e": 0.17}, "top_over_its_two_ends_eV": {"r²SCAN": [1.91, 1.89]}, "top_over_the_lowest_form_eV": {"r²SCAN": 2.99}}], "lowest_route_along_[1-10]": {"hops_in_a_repeat": 6, "repeat_A": {"[1-10]": 4.21, "[11-1]": 0.0}, "highest_hop": 2, "migration_barrier_eV": {"r²SCAN": 2.35, "PBEsol": 2.32, "RPBE": 2.06}}, "lowest_route_along_[11-1]": {"hops_in_a_repeat": 12, "repeat_A": {"[1-10]": 0.0, "[11-1]": 5.16}, "highest_hop": 4, "migration_barrier_eV": {"r²SCAN": 2.99, "PBEsol": 3.09, "RPBE": 2.71}}}], "result": {"in the perfect crystal": {"migration_barrier_eV": {"r²SCAN": 2.49, "PBEsol": 2.51, "RPBE": 2.24}}, "along [1-10]": {"migration_barrier_eV": {"r²SCAN": 2.35, "PBEsol": 2.32, "RPBE": 2.06}}, "along [11-1]": {"migration_barrier_eV": {"r²SCAN": 2.99, "PBEsol": 3.09, "RPBE": 2.71}}, "segregation_energy_eV_negative_if_bound": {"r²SCAN": 0.25, "PBEsol": 0.22, "RPBE": 0.26}, "easiest_top_over_the_lowest_state_in_the_perfect_crystal_eV": {"r²SCAN": 2.61, "PBEsol": 2.54, "RPBE": 2.32}, "easiest_direction_less_the_perfect_crystal_eV": {"r²SCAN": -0.13, "PBEsol": -0.19, "RPBE": -0.18}, "agreement": "The methods agree on the sign. In r²SCAN, PBEsol and RPBE the migration barrier is lower along the boundary. They span 0.06 eV, or 32% of the largest.", "with_the_segregation_energy_counted": {"about": "That difference plus the segregation energy is the change in the activation energy of the flux that this defect carries, while it's dilute and in equilibrium with the perfect crystal. A strongly bound one soon fills its sites, and then gains less. Another defect may carry more.", "easiest_direction_less_the_perfect_crystal_eV": {"r²SCAN": 0.12, "PBEsol": 0.03, "RPBE": 0.08}, "agreement": "In r²SCAN and RPBE that flux has a higher activation energy along the boundary. In PBEsol the difference is within 0.05 eV of zero. They span 0.09 eV, or 75% of the largest."}, "log10_rates": {"about": "The common logarithm of (kT/h) exp(−E/kT), per second, with that migration barrier as E. The prefactor is assumed, and entropies and correlation are left out, so it may be off by a few powers of ten. It's for a defect that is already there.", "at_100_C": {"easiest direction": {"r²SCAN": -18.8, "PBEsol": -18.4, "RPBE": -14.9, "spread": 3.9}, "perfect crystal": {"r²SCAN": -20.7, "PBEsol": -21.0, "RPBE": -17.4, "spread": 3.6}}, "at_400_C": {"easiest direction": {"r²SCAN": -4.4, "PBEsol": -4.2, "RPBE": -2.3, "spread": 2.1}, "perfect crystal": {"r²SCAN": -5.5, "PBEsol": -5.6, "RPBE": -3.6, "spread": 2.0}}}}, "structures": {"of": "Cu in place of Al, with one Al vacancy, at the boundary, relaxed in r²SCAN", "cell_A": [[8.4246, 5.159, 0.0], [-8.4246, 5.159, 0.0], [0.0, 0.0, 29.5467]], "boundary_at_z_A": 14.77, "symbols": "Rh Rh Rh Rh Rh Rh Rh Rh Rh Rh Rh Rh Al Al Al Al Al Al Al Al Al Al Al Al Rh Rh Rh Rh Rh Rh Rh Rh Rh Rh Rh Rh Rh Rh Rh Rh Rh Rh Rh Rh Rh Rh Rh Rh Rh Rh Rh Rh Rh Rh Rh Rh Rh Rh Rh Rh Rh Rh Rh Rh Rh Rh Rh Rh Rh Rh Rh Rh Rh Rh Rh Rh Rh Rh Rh Rh Rh Rh Rh Rh Rh Rh Rh Rh Rh Rh Rh Rh Rh Rh Rh Rh Rh Rh Rh Rh Rh Rh Rh Rh Rh Rh Rh Rh Al Al Al Al Al Al Al Al Al Al Al Al Al Al Al Al Al Al Al Al Al Al Al Al Al Al Al Al Al Al Al Al Al Al Al Al Al Al Al Al Al Al Al Al Al Al Al Al Al Al Al Al Al Al Al Al Al Al Al Al Al Al Al Al Al Al Al Al Al Al Al Al Al Al Al Al Al Al Al Al Al Al Cu", "lowest_form_A": [[-2.11, 7.79, 0.0], [-4.21, 9.49, 1.37], [-4.21, 9.49, 28.17], [2.11, 2.63, 0.0], [0.0, 4.33, 1.37], [0.0, 4.33, 28.17], [2.11, 7.79, 0.0], [0.0, 9.49, 1.37], [0.0, 9.49, 28.17], [6.32, 7.79, 0.0], [4.21, 9.49, 1.37], [4.21, 9.49, 28.17], [-2.11, 5.2, 0.0], [-4.21, 6.93, 1.34], [-4.21, 6.93, 28.21], [2.11, 0.04, 0.0], [0.0, 1.77, 1.34], [0.0, 1.77, 28.21], [2.11, 5.2, 0.0], [0.0, 6.93, 1.34], [0.0, 6.93, 28.21], [6.32, 5.2, 0.0], [4.21, 6.93, 1.34], [4.21, 6.93, 28.21], [-2.1, 6.05, 2.52], [-4.21, 7.75, 3.78], [-2.1, 9.47, 4.97], [-4.21, 6.02, 6.19], [-2.1, 7.74, 7.4], [-4.21, 9.46, 8.61], [-2.1, 6.0, 9.84], [-4.2, 7.72, 11.01], [-2.09, 9.44, 12.26], [-4.2, 5.96, 13.44], [-2.02, 7.67, 14.8], [-4.2, 6.03, 16.13], [-2.1, 9.44, 17.27], [-4.21, 7.73, 18.52], [-2.11, 6.01, 19.72], [-4.21, 9.46, 20.93], [-2.1, 7.74, 22.15], [-4.21, 6.02, 23.36], [-2.1, 9.47, 24.58], [-4.21, 7.75, 25.76], [-2.1, 6.05, 27.03], [2.11, 0.9, 2.52], [0.0, 2.59, 3.78], [2.11, 4.31, 4.97], [0.0, 0.86, 6.19], [2.11, 2.58, 7.4], [0.01, 4.3, 8.61], [2.11, 0.84, 9.84], [0.01, 2.56, 11.01], [2.11, 4.28, 12.26], [0.02, 0.84, 13.41], [2.03, 2.51, 14.8], [-0.01, 0.84, 16.14], [2.11, 4.28, 17.27], [0.01, 2.56, 18.54], [2.12, 0.85, 19.72], [0.0, 4.3, 20.93], [2.11, 2.58, 22.15], [0.0, 0.86, 23.36], [2.11, 4.31, 24.58], [0.0, 2.59, 25.76], [2.11, 0.9, 27.03], [2.11, 6.05, 2.52], [0.0, 7.75, 3.78], [2.11, 9.47, 4.97], [0.0, 6.02, 6.19], [2.11, 7.74, 7.4], [0.0, 9.45, 8.61], [2.11, 6.01, 9.83], [0.01, 7.72, 11.01], [2.13, 9.42, 12.29], [-0.0, 6.0, 13.41], [2.01, 7.67, 14.75], [0.02, 6.0, 16.14], [2.11, 9.44, 17.28], [0.0, 7.71, 18.54], [2.1, 6.0, 19.71], [0.01, 9.46, 20.93], [2.11, 7.74, 22.14], [0.0, 6.02, 23.36], [2.11, 9.47, 24.58], [0.0, 7.75, 25.76], [2.11, 6.05, 27.03], [6.32, 6.05, 2.52], [4.21, 7.75, 3.78], [6.32, 9.47, 4.97], [4.22, 6.02, 6.19], [6.32, 7.74, 7.4], [4.22, 9.46, 8.62], [6.32, 6.01, 9.83], [4.22, 7.73, 11.04], [6.31, 9.42, 12.29], [4.22, 6.04, 13.41], [6.43, 7.67, 14.75], [4.22, 6.01, 16.1], [6.33, 9.44, 17.28], [4.22, 7.72, 18.52], [6.34, 6.0, 19.71], [4.22, 9.46, 20.93], [6.32, 7.74, 22.14], [4.22, 6.02, 23.35], [6.32, 9.47, 24.58], [4.21, 7.75, 25.76], [6.32, 6.05, 27.03], [-2.1, 8.62, 2.49], [-4.21, 5.18, 3.74], [-2.1, 6.88, 4.96], [-4.21, 8.61, 6.19], [-2.1, 5.16, 7.41], [-4.21, 6.88, 8.64], [-2.1, 8.59, 9.85], [-4.21, 10.28, 11.09], [-2.14, 6.88, 12.34], [-2.12, 10.26, 14.75], [-4.21, 8.56, 16.02], [-2.11, 6.86, 17.24], [-4.21, 10.31, 18.46], [-2.1, 8.59, 19.7], [-4.21, 6.88, 20.92], [-2.1, 5.16, 22.14], [-4.21, 8.61, 23.36], [-2.1, 6.89, 24.59], [-4.21, 5.18, 25.81], [-2.1, 8.62, 27.06], [2.11, 3.46, 2.49], [0.0, 0.02, 3.73], [2.11, 1.73, 4.96], [0.0, 3.44, 6.19], [2.11, 0.0, 7.41], [0.0, 1.71, 8.62], [2.12, 3.43, 9.85], [0.0, 5.13, 11.07], [2.15, 1.73, 12.34], [0.02, 3.41, 13.44], [2.14, 5.1, 14.75], [-0.0, 3.42, 16.11], [2.12, 1.7, 17.24], [-0.02, 5.13, 18.47], [2.11, 3.43, 19.7], [0.01, 1.71, 20.93], [2.11, 0.0, 22.14], [0.0, 3.45, 23.36], [2.11, 1.73, 24.59], [0.0, 0.02, 25.81], [2.11, 3.46, 27.06], [2.11, 8.62, 2.49], [0.0, 5.18, 3.73], [2.11, 6.89, 4.96], [0.0, 8.6, 6.19], [2.11, 5.16, 7.41], [0.0, 6.87, 8.62], [2.12, 8.59, 9.86], [0.01, 10.29, 11.07], [2.12, 6.87, 12.3], [-0.0, 8.57, 13.44], [2.11, 10.26, 14.81], [0.02, 8.57, 16.11], [2.15, 6.9, 17.21], [0.03, 10.29, 18.47], [2.12, 8.59, 19.68], [0.0, 6.87, 20.93], [2.11, 5.16, 22.14], [0.0, 8.6, 23.36], [2.11, 6.89, 24.59], [0.0, 5.18, 25.81], [2.11, 8.62, 27.06], [6.32, 8.62, 2.49], [4.21, 5.18, 3.74], [6.32, 6.89, 4.96], [4.22, 8.61, 6.19], [6.32, 5.16, 7.41], [4.22, 6.88, 8.64], [6.32, 8.59, 9.86], [4.22, 10.29, 11.09], [6.32, 6.87, 12.31], [4.22, 8.56, 13.78], [6.33, 10.26, 14.81], [6.29, 6.9, 17.21], [4.22, 10.27, 18.44], [6.31, 8.59, 19.68], [4.22, 6.88, 20.89], [6.32, 5.16, 22.14], [4.22, 8.61, 23.35], [6.32, 6.89, 24.59], [4.21, 5.18, 25.81], [6.32, 8.62, 27.06], [-4.21, 8.57, 13.57]], "top_of_the_easiest_route_A": [[-2.11, 7.79, 0.0], [-4.21, 9.49, 1.37], [-4.21, 9.49, 28.17], [2.11, 2.63, 0.0], [0.0, 4.33, 1.37], [0.0, 4.33, 28.17], [2.11, 7.79, 0.0], [0.0, 9.49, 1.37], [0.0, 9.49, 28.17], [6.32, 7.79, 0.0], [4.21, 9.49, 1.37], [4.21, 9.49, 28.17], [-2.11, 5.2, 0.0], [-4.21, 6.93, 1.34], [-4.21, 6.93, 28.21], [2.11, 0.04, 0.0], [0.0, 1.77, 1.34], [0.0, 1.77, 28.21], [2.11, 5.2, 0.0], [0.0, 6.93, 1.34], [0.0, 6.93, 28.21], [6.32, 5.2, 0.0], [4.21, 6.93, 1.34], [4.21, 6.93, 28.21], [-2.11, 6.06, 2.51], [-4.21, 7.76, 3.78], [-2.11, 9.48, 4.95], [-4.21, 6.02, 6.17], [-2.11, 7.76, 7.38], [-4.21, 9.47, 8.58], [-2.11, 6.01, 9.81], [-4.26, 7.73, 10.94], [-2.04, 9.62, 12.13], [-4.3, 5.82, 13.49], [-1.94, 7.57, 15.01], [-4.2, 5.99, 16.18], [-2.1, 9.41, 17.32], [-4.2, 7.71, 18.54], [-2.09, 5.99, 19.75], [-4.2, 9.45, 20.95], [-2.1, 7.73, 22.16], [-4.2, 6.01, 23.37], [-2.1, 9.46, 24.59], [-4.21, 7.75, 25.77], [-2.1, 6.05, 27.04], [2.11, 0.9, 2.51], [-0.0, 2.6, 3.77], [2.1, 4.32, 4.96], [0.0, 0.87, 6.17], [2.11, 2.59, 7.38], [0.0, 4.3, 8.6], [2.11, 0.85, 9.81], [0.0, 2.58, 10.99], [2.09, 4.29, 12.25], [0.03, 0.87, 13.39], [2.05, 2.52, 14.81], [0.02, 0.83, 16.15], [2.15, 4.24, 17.27], [0.01, 2.55, 18.55], [2.12, 0.83, 19.73], [0.02, 4.28, 20.95], [2.12, 2.57, 22.16], [0.01, 0.85, 23.37], [2.11, 4.3, 24.59], [0.0, 2.59, 25.77], [2.11, 0.89, 27.04], [2.1, 6.06, 2.51], [-0.0, 7.76, 3.77], [2.1, 9.48, 4.95], [-0.0, 6.03, 6.18], [2.1, 7.74, 7.38], [-0.0, 9.47, 8.58], [2.1, 6.01, 9.81], [0.01, 7.73, 11.0], [2.09, 9.41, 12.26], [-0.02, 6.02, 13.43], [2.08, 7.7, 14.79], [0.05, 5.96, 16.18], [2.13, 9.41, 17.3], [0.03, 7.7, 18.56], [2.13, 5.99, 19.73], [0.01, 9.45, 20.95], [2.12, 7.73, 22.16], [0.01, 6.01, 23.37], [2.11, 9.46, 24.59], [0.0, 7.75, 25.77], [2.11, 6.05, 27.04], [6.32, 6.06, 2.51], [4.21, 7.76, 3.77], [6.32, 9.48, 4.96], [4.21, 6.03, 6.17], [6.32, 7.76, 7.37], [4.2, 9.46, 8.6], [6.31, 6.05, 9.77], [4.2, 7.72, 10.98], [6.31, 9.44, 12.27], [4.2, 5.99, 13.4], [6.35, 7.68, 14.78], [4.21, 5.97, 16.11], [6.34, 9.4, 17.3], [4.23, 7.71, 18.55], [6.33, 6.0, 19.73], [4.23, 9.45, 20.95], [6.33, 7.73, 22.16], [4.22, 6.01, 23.37], [6.32, 9.46, 24.59], [4.22, 7.75, 25.77], [6.32, 6.05, 27.04], [-2.11, 8.62, 2.48], [-4.21, 5.18, 3.73], [-2.11, 6.89, 4.95], [-4.21, 8.61, 6.18], [-2.11, 5.18, 7.42], [-4.2, 6.87, 8.59], [-2.1, 8.58, 9.85], [-4.23, 10.29, 11.06], [-3.09, 7.75, 13.0], [-4.16, 8.58, 15.84], [-2.09, 6.82, 17.34], [-4.2, 10.28, 18.47], [-2.1, 8.58, 19.71], [-4.2, 6.87, 20.93], [-2.09, 5.15, 22.17], [-4.2, 8.6, 23.37], [-2.1, 6.88, 24.6], [-4.21, 5.17, 25.82], [-2.1, 8.62, 27.06], [2.11, 3.46, 2.48], [0.0, 0.02, 3.73], [2.1, 1.73, 4.95], [-0.0, 3.46, 6.18], [2.1, 0.01, 7.39], [-0.0, 1.72, 8.6], [2.09, 3.45, 9.84], [-0.02, 5.18, 11.08], [2.14, 1.74, 12.33], [0.01, 3.43, 13.43], [2.08, 5.11, 14.73], [0.02, 3.39, 16.11], [2.12, 1.69, 17.24], [0.04, 5.11, 18.5], [2.12, 3.42, 19.7], [0.01, 1.7, 20.94], [2.12, -0.01, 22.16], [0.01, 3.44, 23.37], [2.11, 1.72, 24.6], [0.0, 0.01, 25.82], [2.11, 3.46, 27.06], [2.11, 8.62, 2.48], [-0.0, 5.18, 3.73], [2.1, 6.89, 4.95], [-0.0, 8.61, 6.18], [2.1, 5.17, 7.39], [-0.01, 6.88, 8.62], [2.08, 8.59, 9.85], [0.04, 10.32, 11.02], [2.09, 6.86, 12.31], [-0.09, 8.57, 13.43], [2.06, 10.27, 14.79], [0.03, 8.58, 16.13], [2.14, 6.84, 17.24], [0.0, 10.28, 18.49], [2.12, 8.58, 19.72], [0.02, 6.86, 20.95], [2.12, 5.15, 22.16], [0.01, 8.6, 23.37], [2.11, 6.88, 24.6], [0.0, 5.17, 25.82], [2.11, 8.62, 27.06], [6.32, 8.62, 2.48], [4.21, 5.18, 3.73], [6.32, 6.9, 4.95], [4.21, 8.62, 6.18], [6.32, 5.17, 7.39], [4.21, 6.88, 8.59], [6.32, 8.61, 9.84], [4.23, 10.32, 11.07], [6.32, 6.93, 12.31], [4.21, 8.46, 13.42], [6.34, 10.24, 14.76], [4.23, 8.55, 16.09], [6.32, 6.82, 17.22], [4.23, 10.29, 18.51], [6.33, 8.57, 19.72], [4.23, 6.86, 20.94], [6.33, 5.15, 22.15], [4.22, 8.6, 23.37], [6.32, 6.88, 24.6], [4.22, 5.17, 25.82], [6.32, 8.62, 27.07], [-2.09, 10.15, 14.73]]}, "run_times": ["search for forms and paths on the learned potential PET-MAD (191 atoms): 1,627 s on 16 vCPUs (AMD EPYC).", "r²SCAN relaxations of forms, paths and saddles in the DFT code, 12 runs (191 atoms): 12 to 88 s each on one H100.", "force constants on the learned potential PET-MAD, from which DFT's optimiser starts, 11 runs (191 atoms): 42 to 228 s each on 8 vCPUs (AMD EPYC, Intel Xeon).", "search for forms and paths on the learned potential PET-MAD, 11 runs (127 to 191 atoms): 4 to 118 s each on 8 vCPUs (AMD EPYC, Intel Xeon).", "r²SCAN single point, with a search for lower electronic states, in the DFT code, 19 runs (127 to 432 atoms): 32 to 139 s each on one H100.", "PBEsol stresses of the perfect crystal, for its lattice, in the DFT code (2 atoms): 10 s on 16 vCPUs (AMD EPYC).", "PBEsol single point, with a search for lower electronic states, in the DFT code, 6 runs (127 to 191 atoms): 19 to 33 s each on one H100.", "RPBE stresses of the perfect crystal, for its lattice, in the DFT code (2 atoms): 8 s on 16 vCPUs (AMD EPYC).", "RPBE single point, with a search for lower electronic states, in the DFT code, 6 runs (127 to 191 atoms): 21 to 34 s each on one H100.", "r²SCAN single point, with a search for lower electronic states, in the DFT code, 2 runs (128 to 192 atoms): 207 to 923 s each on 16 vCPUs (AMD EPYC).", "PBEsol single point, with a search for lower electronic states, in the DFT code, 2 runs (128 to 192 atoms): 87 to 437 s each on 16 vCPUs (AMD EPYC).", "RPBE single point, with a search for lower electronic states, in the DFT code, 2 runs (128 to 192 atoms): 80 to 378 s each on 16 vCPUs (AMD EPYC).", "r²SCAN relaxations of forms, paths and saddles in the DFT code, 6 runs (127 atoms): 115 to 440 s each on 8 vCPUs (AMD EPYC, AMD EPYC 9755).", "r²SCAN relaxation (127 atoms): 149 s on 8 vCPUs (AMD EPYC 9755).", "r²SCAN relaxation (431 atoms): 21 s on one H100."]}